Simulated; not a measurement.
{"material": "Fm-3m NiSi₂(111) on Fd-3m Si(111)", "family": "metals on semiconductors and insulators", "design": {"substrate": "Si", "film": "NiSi2", "fit": 1}, "method": "One abrupt interface between two stoichiometric slabs in vacuum, at 0 K, with the film strained to the substrate. Indices are on the axes of each space group's standard setting. Each crystal was relaxed beforehand in r²SCAN+rVV10 in VASP. The learned potential PET-MAD ranked its faces and endings, and with D3 chose the arrangement, and but for magnetic metals and some other magnets set the film's thinning and inner displacements and each slab's far face, which DFT holds as they are. r²SCAN+rVV10 in our DFT code (PAW, 480 eV, dipole correction) relaxed up to 6 Å on each side of the interface, and the same atoms of each slab alone, for up to three pairs of endings. The values are those of the pair with the highest work of separation less the cost of its two cuts, which is the potential's less what the bare slabs gain in DFT. A bare slab of diamond, Si, Ge or SiC is then run again, as a single point, from parallel spins on its atoms that lack a fourth neighbour. If that lowers it by over 0.02 J/m², the joined cell is run from the same start. A cell that spin lowers by over 0.005 J/m², and leaves with a force of over 0.3 eV/Å, is relaxed again with it, and each cell's lowest state counts. That is done for the first pair of endings, and for any other that trails it by less than the first's bare slabs gain plus 0.15 J/m², and their ranking then counts each joined cell's gain too. Band edges are those of the unstrained bulk crystals in HSE06, plus any spin–orbit shift, lined up by the atoms' potentials in each slab's middle, and followed to the interface along any field there.", "check_against_measurements": {"summary": "The barriers were compared with published measurements on 249 pairs, whatever face was measured and with a pair's two barriers related by its measured gap, and were 0.45 eV off for electrons and 0.53 for holes (root mean square), with the largest misses on wide gaps. Their differences between two substrates under one metal beat predicting none, though for electrons only narrowly without the gaps of over 5 eV, but those between two metals on one substrate didn't: they were 0.44 eV off against 0.38, though 70% of those measured at 0.2 eV or more had the right sign. The works were compared with those of 62 pairs, mostly from liquid drops on ceramics or glass and then raised by 28% (the median by which the solid metals' calculated surface energies exceed their liquids' measured surface tensions), and were 0.76 J/m² too high on average, most of all on nitrides, SiC and diamond, and their differences were worse than predicting none (1.04 against 0.54 J/m²). The dipole is unchecked. Where two metals' barriers were calculated to differ by 0.65 eV or more, the measured difference was typically a third of that, so a ranking of metals is the calculation's, and may not hold in real contacts. The 25 electron barriers that were calculated at 0.6 eV or less, with 1.5 eV or more for holes, were 0.5 eV too low on average. About a fifth of the library was added after this comparison: most of its magnets, ordered alloys and semimetals, every crystal of over 24 atoms, and those with Pr, Nd or a noble gas. Eleven electron barriers with those metals, seven of them Cr's, were then 0.77 eV off, or 0.43 without Cr on BN, which was 2.2 eV too low. Three more were stopped unfinished.", "properties": {"electron barrier": {"bar": "missed, with an error in a change of substrate of 0.63 eV, against a bar of 0.40 and 1.31 for predicting no change", "least_change_taken_as_resolved": "0.65 eV"}, "hole barrier": {"bar": "missed, with an error in a change of substrate of 0.80 eV, against a bar of 0.40 and 1.71 for predicting no change", "least_change_taken_as_resolved": "0.8 eV"}}, "failed": {"a barrier's change between two metals on one substrate": "an error of 0.44 eV, against a bar of 0.40 and 0.38 for predicting no change", "work of separation": "an error in a change of 1.04 J/m², against a bar of 0.45 and 0.54 for predicting no change"}}, "known_limit": "Against measurements of liquid metals on crystals with a gap, this method's works of separation did worse than predicting no change. They are those of ideal, clean faces, and can be many times the measured ones, above all on diamond, SiC and nitrides. Our DFT code often warns that a k-mesh, which is shifted off Γ, lacks the crystal's symmetry. For 107 bulk crystals with that warning, the HSE06 gaps were within 0.1 eV of VASP's. Its effect on the slabs is untested.", "warnings": ["Nothing tests how far the two crystals would react in time, or whether this interface could be grown. Other faces, endings or oxygen contents can give very different values."], "caution": "Some of these results are doubtful; see the notes after them.", "substrate": {"formula": "Si", "space_group": "Fd-3m", "lattice_lengths_A": [5.431, 5.431, 5.431], "face": "(111)", "cells_in_the_ending": 1, "outer_planes_before_relaxing": "Si, Si at 0.8 Å", "hse06_gap_eV": 1.12, "r2scan_rvv10_gap_without_spin_orbit_coupling_eV": 0.72, "spin_orbit_coupling_included": false, "bare_ionisation_energy_eV": 5.18, "bare_electron_affinity_eV": 4.06}, "film": {"formula": "NiSi2", "space_group": "Fm-3m", "lattice_lengths_A": [5.375, 5.375, 5.375], "face": "(111)", "cells_in_the_ending": 1, "outer_planes_before_relaxing": "Si, Ni at 0.8 Å, Si at 1.6 Å", "on_the_relaxed_bare_face": "each element's outermost atom lies at a depth of 0.0 Å for Si and 0.7 Å for Ni", "note": "The lattice lengths are the unstrained crystal's, and the bare levels the strained film's.", "bare_work_function_eV": 4.71}, "fit": "1 cell of NiSi₂(111) on 1 of Si(111), with [01-1] along [10-1], in 12.8 Å² and 29 atoms; the film is strained by +1.1% and +1.1% in the plane and −0.6% along its normal", "values": {"electron_barrier_eV": 0.59, "hole_barrier_eV": 0.53, "work_of_separation_J_per_m2": 2.7, "shortest_distance_across_A": 2.34, "interface_dipole_eV": 0.07}, "standard_errors": {}, "definitions": {"electron_barrier_eV": "The substrate's conduction edge less the Fermi level.", "hole_barrier_eV": "The Fermi level less the substrate's valence edge.", "work_of_separation_J_per_m2": "The energy to part the interface into two relaxed slabs, with the film still strained.", "shortest_distance_across_A": "The shortest distance between an atom of the substrate and one of the film.", "interface_dipole_eV": "How far joining raises the film's levels against the substrate's, from where a common vacuum level puts them."}, "search": ["the learned potential PET-MAD, with D3's dispersion, relaxed 32 placings, and has a work of separation of 2.91 J/m² for this one", "Si ends, before relaxing and in one cell of its face, in Si, Si at 0.8 Å", "NiSi₂ ends, before relaxing and in one cell of its face, in Si, Ni at 0.8 Å, Si at 1.6 Å", "the far face of Si, away from the interface, is capped with hydrogen, which the count of atoms includes"], "other_endings": [], "bonding": "shortest distance across 2.34 Å (Si–Si, the film's atom first); contacts within 1.17 times their covalent radii and 0.7 Å of both atoms' shortest: Si–Si 7.8 per nm² at 2.34 Å", "structure": {"cell_A": [[3.84, 0.0, 0.0], [-1.92, 3.326, 0.0], [0.0, 0.0, 50.4]], "symbols": "Si Si Si Si Si Si Si Si Si Si Si Si Si Si Si Si H Si Ni Si Si Ni Si Si Ni Si Si Ni Si", "substrate_atoms": 17, "positions_from_the_learned_potential_A": [[0.01, 0.0, 8.11], [1.93, 1.11, 8.87], [1.93, 1.11, 11.22], [0.01, 2.22, 12.0], [-0.0, 2.22, 14.34], [0.0, 0.0, 15.13], [0.0, 0.0, 17.48], [1.92, 1.11, 18.26], [1.92, 1.11, 20.62], [0.0, 2.22, 21.4], [0.0, 2.22, 23.75], [0.0, 0.0, 24.54], [1.91, 3.32, 26.88], [1.91, 1.11, 27.67], [1.91, 1.1, 30.02], [-0.01, 2.21, 30.78], [0.01, 0.01, 6.62], [1.9, 1.11, 43.78], [3.82, 0.0, 43.03], [-0.02, 2.22, 42.33], [3.83, 0.0, 40.75], [-0.01, 2.22, 39.97], [1.91, 1.11, 39.24], [-0.02, 2.22, 37.66], [1.9, 1.11, 36.93], [3.82, 0.0, 36.19], [1.9, 1.12, 34.53], [3.82, 0.01, 33.95], [-0.02, 2.22, 33.12]], "relaxed_positions_A": [[0.01, 0.0, 8.11], [1.93, 1.11, 8.87], [1.93, 1.11, 11.22], [0.01, 2.22, 12.0], [0.0, 2.22, 14.34], [0.0, 0.0, 15.13], [0.0, 0.0, 17.48], [1.92, 1.11, 18.26], [1.92, 1.11, 20.62], [0.0, 2.22, 21.4], [0.0, 2.22, 23.75], [0.0, 0.0, 24.54], [1.91, 3.33, 26.89], [1.91, 1.11, 27.67], [1.9, 1.12, 30.03], [-0.02, 2.22, 30.8], [0.01, 0.01, 6.62], [1.89, 1.12, 43.79], [3.81, 0.01, 43.05], [-0.03, 2.22, 42.35], [3.82, 0.01, 40.76], [-0.02, 2.22, 39.98], [1.9, 1.12, 39.25], [-0.01, 2.22, 37.66], [1.91, 1.11, 36.93], [3.83, -0.0, 36.19], [1.92, 1.1, 34.52], [3.84, -0.0, 33.95], [-0.01, 2.21, 33.14]], "largest_force_eV_per_A": 0.022}, "spins_of_the_dangling_bonds": ["from a start with parallel spins, and in our DFT code's spheres, the one atom with a dangling bond on Si's joining face keeps 0.25 µB when it's bare, and next to none in the joined cell", "spin on the dangling bonds of its joining face lowers Si's bare slab by 0.20 J/m², once it's relaxed again", "starting the dangling bonds with spin lowers the joined cell by next to nothing"], "notes_on_the_results": {"warnings": ["Alone, the slab of Si isn't fully reconstructed, and only its spins keep states out of the depths of its gap. Its bare levels, the dipole and the work may therefore be far from a real surface's, and so may the line-up where the crystals hardly bond.", "The dangling bonds' spins were started only in the collinear ways that the method names, on structures that were found without them. r²SCAN often favours magnetism too much, and the real face may have none."]}, "run_times": ["structure search with the learned potential PET-MAD and D3 (29 atoms): 69 s on 16 vCPUs (Intel Xeon).", "r²SCAN+rVV10 potentials and edges of a bulk crystal in our DFT code (2 atoms): 5 s on 16 vCPUs (Intel Xeon).", "HSE06 band edges of a bulk crystal in our DFT code (2 atoms): 6 s on 16 vCPUs (Intel Xeon).", "r²SCAN+rVV10 relaxation of a slab in our DFT code, 3 runs (12 to 29 atoms): 27 to 33 s each on 16 vCPUs (AMD EPYC, Intel Xeon).", "r²SCAN+rVV10 single point of a slab in our DFT code, 3 runs (12 to 29 atoms): 16 to 44 s each on 16 vCPUs (AMD EPYC).", "r²SCAN+rVV10 single point of a slab, from further starts of its spins, in our DFT code, 3 runs (17 to 29 atoms): 22 to 90 s each on 16 vCPUs (AMD EPYC, Intel Xeon).", "r²SCAN+rVV10 relaxation of a slab, from further starts of its spins, in our DFT code (17 atoms): 39 s on 16 vCPUs (AMD EPYC).", "HSE06 band edges of Si, at listed points and over the zone, in our DFT code (2 atoms): 7 s on 16 vCPUs (AMD EPYC)."]}